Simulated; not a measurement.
{"material": "P312 SrGeTeO₆(0001) on P-3m1 La₂O₃(0001)", "family": "junctions of semiconductors and insulators", "design": {"substrate": "La2O3", "film": "SrGeTeO6", "fit": 1}, "method": "One abrupt interface between two stoichiometric slabs in vacuum, at 0 K, with the film strained to the substrate. The bulk runs that line the slabs up are on that build too, but HSE06's edges are from an earlier one, and keep the places that they have there against the middle of r²SCAN+rVV10's gap. Indices are on the axes of each space group's standard setting. Each crystal was relaxed beforehand in r²SCAN+rVV10 in VASP. The learned potential PET-MAD ranked its faces and endings, and with D3 chose the arrangement, and but for magnetic metals and some other magnets set the film's thinning and inner displacements and each slab's far face, which DFT at first holds as they are. On earlier builds of our DFT code (PAW, 480 eV, dipole correction), r²SCAN+rVV10 first relaxed up to 6 Å on each side of the interface, and the same atoms of each slab alone, for up to three pairs of endings. The reported pair is the one that then had the highest work of separation less the cost of its two cuts, which is the potential's. Our DFT code's own optimiser moved every atom of the film, in the joined cell and alone, and the substrate's outer layers in the joined cell. The bare substrate stayed as it was. Band edges are those of the unstrained bulk crystals in HSE06, plus any spin–orbit shift, lined up by the atoms' potentials in each slab's middle, and followed to the interface along any field there. The spin–orbit shifts of La₂O₃ and SrGeTeO₆ are from r²SCAN in VASP.", "check_against_measurements": {"summary": "The valence offsets were compared with published measurements on 103 pairs, whatever face was measured, and the conduction offsets on 40, many of them derived from measured gaps. They were 0.91 and 0.93 eV off (root mean square). Half of the valence offsets were within 0.38 eV, but 19 missed by over 1 eV, and the worst by 3.9 eV. Sorted afterwards, those with a face that is said to be made neutral by a partly filled plane, or with a warning of a field, did no better than predicting no change, and those with a gap of over 6 eV were about 1.2 eV off. The work and the dipole are unchecked. About a fifth of the library was added after this comparison: most of its magnets, ordered alloys and semimetals, every crystal of over 24 atoms, and those with Pr, Nd or a noble gas.", "properties": {"valence offset": {"bar": "missed, with a mean error in a change of 0.92 eV, against a bar of 0.35 and 1.76 for predicting no change", "least_change_taken_as_resolved": "0.95 eV"}, "conduction offset": {"bar": "missed, with a mean error in a change of 0.70 eV, against a bar of 0.35 and 1.42 for predicting no change", "least_change_taken_as_resolved": "0.95 eV"}}}, "warnings": ["Nothing tests how far the two crystals would react in time, or whether this interface could be grown. Other faces, endings or oxygen contents can give very different values."], "caution": "Some of these results are doubtful; see the notes after them.", "substrate": {"formula": "La2O3", "space_group": "P-3m1", "lattice_lengths_A": [3.924, 3.924, 6.077], "face": "(0001)", "cells_in_the_ending": 1, "outer_planes_before_relaxing": "O, La at 0.7 Å, O at 2.1 Å", "on_the_relaxed_bare_face": "each element's outermost atom lies at a depth of 0.0 Å for O and 0.6 Å for La", "hse06_gap_eV": 5.27, "r2scan_rvv10_gap_without_spin_orbit_coupling_eV": 4.18, "spin_orbit_coupling_included": true, "bare_ionisation_energy_eV": 6.34, "bare_electron_affinity_eV": 1.06}, "film": {"formula": "SrGeTeO6", "space_group": "P312", "lattice_lengths_A": [5.067, 5.067, 5.397], "face": "(0001)", "cells_in_the_ending": 2, "outer_planes_before_relaxing": "Sr, O₆ at 1.6 Å, Ge₂Te₂ at 2.7 Å", "on_the_relaxed_bare_face": "each element's outermost atom lies at a depth of 0.0 Å for Sr, 1.0 Å for O, 2.1 Å for Te and 2.1 Å for Ge", "note": "The lattice lengths are the unstrained crystal's, and the bare levels the strained film's.", "hse06_gap_eV": 5.25, "r2scan_rvv10_gap_without_spin_orbit_coupling_eV": 4.07, "spin_orbit_coupling_included": true, "bare_ionisation_energy_eV": 6.05, "bare_electron_affinity_eV": 0.81}, "fit": "4 cells of SrGeTeO₆(0001) on 7 of La₂O₃(0001), with [11-20] along [5-4-10], in 93.3 Å² and 249 atoms; the film is strained by +2.4% and +2.4% in the plane, and started at −1.9% along its normal", "values": {"valence_offset_eV": -2.06, "conduction_offset_eV": -2.09, "work_of_separation_J_per_m2": 0.71, "shortest_distance_across_A": 2.33, "interface_dipole_eV": -2.35, "alignment": "staggered (type II), with the lower conduction edge in SrGeTeO₆ and the higher valence edge in La₂O₃"}, "standard_errors": {}, "definitions": {"valence_offset_eV": "The film's valence edge less the substrate's.", "conduction_offset_eV": "The film's conduction edge less the substrate's.", "work_of_separation_J_per_m2": "The energy to part the interface into two relaxed slabs, with the film still strained.", "shortest_distance_across_A": "The shortest distance between an atom of the substrate and one of the film.", "interface_dipole_eV": "How far joining raises the film's levels against the substrate's, from where a common vacuum level puts them."}, "search": ["the learned potential PET-MAD, with D3's dispersion, relaxed 32 placings, and has a work of separation of 1.00 J/m² for this one", "La₂O₃ ends, before relaxing and in one cell of its face, in O, La at 0.7 Å, O at 2.1 Å", "SrGeTeO₆(0001) is made neutral by a partly filled outer plane, and ends, before relaxing and in 2 cells of its face, in Sr, O₆ at 1.6 Å, Ge₂Te₂ at 2.7 Å", "SrGeTeO₆ is chiral, and the search may have laid it in either hand"], "other_endings": [], "bonding": "shortest distance across 2.33 Å (Sr–O, the film's atom first); contacts within 1.17 times their covalent radii and 0.7 Å of both atoms' shortest: Sr–O 4.3 per nm² at 2.33–2.72 Å, O–La 6.4 per nm² at 2.64–3.08 Å", "structure": {"cell_A": [[-1.962, 10.195, 0.0], [-7.848, -6.797, 0.0], [0.0, 0.0, 53.76]], "symbols": "O La O La O O La O La O O La O La O O La O La O O La O La O O La O La O O La O La O O La O La O O La O La O O La O La O O La O La O O La O La O O La O La O O La O La O O La O La O O La O La O O La O La O O La O La O O La O La O O La O La O O La O La O Sr O O O O O O Ge Te Ge Te O O O O O O Sr Sr O O O O O O Ge Te Ge Te O O O O O O Sr Sr O O O O O O Ge Te Ge Te O O O O O O Sr Sr O O O O O O Ge Te Ge Te O O O O O O Sr Sr O O O O O O Ge Te Ge Te O O O O O O Sr Sr O O O O O O Ge Te Ge Te O O O O O O Sr Sr O O O O O O Ge Te Ge Te O O O O O O Sr Sr O O O O O O Ge Te Ge Te O O O O O O Sr", "substrate_atoms": 105, "positions_from_the_learned_potential_A": [[-5.89, -1.14, 7.45], [-3.93, -2.27, 8.08], [-5.88, -3.39, 9.61], [-5.89, -1.13, 11.11], [-3.92, -2.26, 11.78], [-5.89, -1.13, 13.55], [-3.92, -2.27, 14.2], [-5.89, -3.4, 15.69], [-5.89, -1.13, 17.18], [-3.92, -2.27, 17.84], [-5.87, -1.12, 19.57], [-3.9, -2.3, 20.27], [-5.6, -3.28, 21.81], [-5.85, -1.27, 23.2], [-3.84, -2.3, 24.08], [-7.85, 2.26, 7.45], [-5.89, 1.13, 8.08], [-7.85, 0.01, 9.61], [-7.85, 2.26, 11.11], [-5.88, 1.13, 11.78], [-7.85, 2.27, 13.55], [-5.89, 1.13, 14.2], [-7.85, 0.0, 15.69], [-7.85, 2.27, 17.18], [-5.89, 1.13, 17.84], [-7.82, 2.27, 19.6], [-5.92, 1.08, 20.31], [-7.66, -0.04, 21.7], [-7.95, 2.33, 23.27], [-6.09, 0.97, 24.24], [-3.93, 2.26, 7.45], [-1.96, 1.13, 8.08], [-3.92, 0.01, 9.61], [-3.93, 2.26, 11.11], [-1.96, 1.13, 11.78], [-3.92, 2.27, 13.55], [-1.96, 1.13, 14.2], [-3.92, 0.0, 15.69], [-3.92, 2.27, 17.18], [-1.96, 1.13, 17.84], [-3.93, 2.24, 19.67], [-1.99, 1.15, 20.37], [-3.84, -0.35, 21.81], [-4.12, 2.13, 24.99], [-2.06, 1.05, 24.34], [-5.89, 5.66, 7.45], [-3.93, 4.53, 8.08], [-5.88, 3.4, 9.61], [-5.89, 5.66, 11.11], [-3.92, 4.53, 11.78], [-5.89, 5.66, 13.55], [-3.92, 4.53, 14.2], [-5.89, 3.4, 15.69], [-5.89, 5.66, 17.18], [-3.92, 4.53, 17.84], [-5.89, 5.62, 19.57], [-3.9, 4.55, 20.31], [-6.37, 3.65, 21.94], [-6.1, 5.52, 23.47], [-4.11, 4.24, 24.11], [-7.85, -4.53, 7.45], [-7.85, 4.53, 8.08], [-7.85, -6.79, 9.61], [-7.85, -4.53, 11.11], [-7.85, 4.53, 11.78], [-7.85, -4.53, 13.55], [-7.85, 4.53, 14.2], [0.0, 0.0, 15.69], [-7.85, -4.53, 17.18], [-7.85, 4.53, 17.84], [-7.91, -4.54, 19.66], [-7.86, 4.57, 20.31], [-2.0, 9.83, 21.82], [-7.95, -4.6, 25.09], [-8.11, 4.55, 24.2], [-1.96, 5.66, 7.45], [-7.85, -2.27, 8.08], [-1.96, 3.4, 9.61], [-1.96, 5.66, 11.11], [-7.85, -2.26, 11.78], [-1.96, 5.66, 13.55], [-7.85, -2.27, 14.2], [-1.96, 3.4, 15.69], [-1.96, 5.66, 17.18], [-7.85, -2.27, 17.84], [-1.96, 5.68, 19.52], [-7.89, -2.25, 20.32], [-1.98, 3.83, 21.62], [-2.19, 5.38, 23.34], [-7.89, -2.21, 24.26], [-1.96, -1.14, 7.45], [-1.96, 7.92, 8.08], [-3.92, 6.8, 9.61], [-1.96, -1.13, 11.11], [-1.96, 7.93, 11.78], [-1.96, -1.13, 13.55], [-1.96, 7.93, 14.2], [-3.92, 6.8, 15.69], [-1.96, -1.13, 17.18], [-1.96, 7.93, 17.84], [-1.92, -1.09, 19.6], [-1.94, 7.9, 20.25], [-3.82, 6.7, 21.82], [-1.87, -1.14, 23.14], [-1.87, 7.75, 24.05], [-4.14, 3.42, 46.31], [-4.99, -1.03, 45.21], [-3.74, 1.43, 45.19], [-1.53, -0.35, 45.25], [-6.09, 4.07, 45.26], [-4.7, 6.36, 45.29], [-5.49, -3.83, 45.21], [-2.17, 9.02, 44.17], [-2.14, 1.08, 44.11], [-6.03, 5.67, 44.13], [-6.05, -2.25, 44.18], [-0.67, 0.37, 43.05], [-3.53, 0.23, 43.07], [-3.24, 7.86, 43.07], [-4.6, -3.02, 43.09], [-4.47, 5.32, 43.08], [-7.1, 4.44, 43.08], [-4.09, 3.38, 41.48], [-3.12, -1.72, 41.49], [-4.93, -1.06, 39.87], [-3.76, 1.48, 39.87], [-1.63, -0.47, 39.87], [-5.91, 4.04, 39.87], [-4.74, 6.57, 39.87], [-5.56, -3.87, 39.87], [-2.13, 9.05, 38.83], [-2.13, 1.12, 38.82], [-6.06, 5.65, 38.83], [-6.06, -2.28, 38.82], [-0.66, 0.36, 37.77], [-3.52, 0.22, 37.77], [-3.19, 7.86, 37.77], [-4.59, -3.04, 37.77], [-4.5, 5.32, 37.77], [-7.12, 4.46, 37.77], [-4.1, 3.38, 36.19], [-3.12, -1.72, 36.19], [-4.93, -1.06, 34.57], [-3.76, 1.48, 34.57], [-1.63, -0.47, 34.57], [-5.91, 4.04, 34.57], [-4.74, 6.57, 34.57], [-5.56, -3.87, 34.57], [-2.13, 9.05, 33.53], [-2.13, 1.12, 33.53], [-6.06, 5.65, 33.53], [-6.06, -2.28, 33.53], [-0.66, 0.36, 32.47], [-3.52, 0.22, 32.47], [-3.19, 7.86, 32.47], [-4.59, -3.04, 32.47], [-4.5, 5.32, 32.47], [-7.12, 4.46, 32.47], [-4.09, 3.37, 30.95], [-3.11, -1.71, 30.96], [-4.96, -1.06, 29.29], [-3.72, 1.4, 29.29], [-1.64, -0.48, 29.2], [-5.92, 4.06, 29.31], [-4.72, 6.6, 29.28], [-5.52, -3.83, 29.36], [-2.07, 9.05, 28.22], [-2.12, 1.12, 28.21], [-6.06, 5.63, 28.24], [-6.09, -2.31, 28.29], [-0.68, 0.38, 27.1], [-3.57, 0.36, 27.08], [-2.99, 7.81, 27.12], [-4.72, -3.1, 27.17], [-4.51, 5.47, 27.11], [-7.1, 4.48, 27.17], [-3.09, -1.79, 26.23], [-7.08, -5.08, 46.31], [-2.04, 7.47, 45.21], [-8.65, 3.13, 45.19], [-6.44, 1.35, 45.25], [-1.18, 2.37, 45.26], [-7.64, -2.14, 45.29], [-2.54, 4.66, 45.21], [-5.11, 0.52, 44.17], [-7.05, 2.78, 44.11], [-1.12, 3.97, 44.13], [-3.11, 6.25, 44.18], [-5.58, 2.07, 43.05], [-8.44, 1.93, 43.07], [-6.18, -0.64, 43.07], [-1.66, 5.47, 43.09], [-7.41, -3.18, 43.08], [-2.2, 2.74, 43.08], [-7.03, -5.11, 41.48], [-8.03, -0.02, 41.49], [-1.99, 7.44, 39.87], [-8.66, 3.18, 39.87], [-6.54, 1.23, 39.87], [-1.01, 2.34, 39.87], [-7.68, -1.92, 39.87], [-2.61, 4.63, 39.87], [-5.08, 0.55, 38.83], [-7.04, 2.82, 38.82], [-1.15, 3.95, 38.83], [-3.11, 6.21, 38.82], [-5.57, 2.06, 37.77], [-8.43, 1.92, 37.77], [-6.14, -0.63, 37.77], [-1.65, 5.46, 37.77], [-7.45, -3.18, 37.77], [-2.21, 2.77, 37.77], [-7.04, -5.11, 36.19], [-8.02, -0.02, 36.19], [-1.99, 7.44, 34.57], [-8.66, 3.18, 34.57], [-6.54, 1.23, 34.57], [-1.01, 2.34, 34.57], [-7.68, -1.92, 34.57], [-2.61, 4.63, 34.57], [-5.08, 0.55, 33.53], [-7.04, 2.82, 33.53], [-1.15, 3.95, 33.53], [-3.11, 6.21, 33.53], [-5.57, 2.06, 32.47], [-8.43, 1.92, 32.47], [-6.14, -0.63, 32.47], [-1.65, 5.46, 32.47], [-7.45, -3.18, 32.47], [-2.21, 2.77, 32.47], [-7.03, -5.12, 30.95], [-8.02, 0.0, 30.96], [-2.02, 7.44, 29.31], [-8.63, 3.14, 29.29], [-6.51, 1.29, 29.28], [-1.09, 2.35, 29.3], [-7.7, -1.95, 29.31], [-2.62, 4.63, 29.29], [-5.1, 0.56, 28.27], [-7.01, 2.87, 28.21], [-1.18, 3.94, 28.24], [-3.11, 6.2, 28.25], [-5.56, 2.06, 27.15], [-8.37, 1.98, 27.14], [-6.09, -0.7, 27.16], [-1.67, 5.42, 27.17], [-7.47, -3.2, 27.2], [-2.17, 2.72, 27.06], [-8.02, -0.03, 25.83]], "relaxed_positions_A": [[-5.89, -1.14, 7.45], [-3.93, -2.27, 8.08], [-5.88, -3.39, 9.61], [-5.89, -1.13, 11.11], [-3.92, -2.26, 11.78], [-5.89, -1.13, 13.55], [-3.92, -2.27, 14.2], [-5.89, -3.4, 15.69], [-5.89, -1.13, 17.18], [-3.92, -2.27, 17.84], [-5.88, -1.12, 19.61], [-3.92, -2.29, 20.25], [-5.58, -3.27, 21.84], [-5.82, -1.25, 23.19], [-3.83, -2.29, 24.11], [-7.85, 2.26, 7.45], [-5.89, 1.13, 8.08], [-7.85, 0.01, 9.61], [-7.85, 2.26, 11.11], [-5.88, 1.13, 11.78], [-7.85, 2.27, 13.55], [-5.89, 1.13, 14.2], [-7.85, 0.0, 15.69], [-7.85, 2.27, 17.18], [-5.89, 1.13, 17.84], [-7.82, 2.26, 19.63], [-5.9, 1.09, 20.31], [-7.7, -0.06, 21.78], [-7.94, 2.36, 23.27], [-6.07, 0.98, 24.32], [-3.93, 2.26, 7.45], [-1.96, 1.13, 8.08], [-3.92, 0.01, 9.61], [-3.93, 2.26, 11.11], [-1.96, 1.13, 11.78], [-3.92, 2.27, 13.55], [-1.96, 1.13, 14.2], [-3.92, 0.0, 15.69], [-3.92, 2.27, 17.18], [-1.96, 1.13, 17.84], [-3.93, 2.24, 19.68], [-1.98, 1.19, 20.35], [-3.89, -0.31, 21.84], [-4.09, 2.13, 24.98], [-2.04, 0.99, 24.45], [-5.89, 5.66, 7.45], [-3.93, 4.53, 8.08], [-5.88, 3.4, 9.61], [-5.89, 5.66, 11.11], [-3.92, 4.53, 11.78], [-5.89, 5.66, 13.55], [-3.92, 4.53, 14.2], [-5.89, 3.4, 15.69], [-5.89, 5.66, 17.18], [-3.92, 4.53, 17.84], [-5.89, 5.63, 19.6], [-3.9, 4.53, 20.3], [-6.33, 3.6, 21.94], [-6.01, 5.57, 23.38], [-4.04, 4.25, 24.14], [-7.85, -4.53, 7.45], [-7.85, 4.53, 8.08], [-7.85, -6.79, 9.61], [-7.85, -4.53, 11.11], [-7.85, 4.53, 11.78], [-7.85, -4.53, 13.55], [-7.85, 4.53, 14.2], [0.0, 0.0, 15.69], [-7.85, -4.53, 17.18], [-7.85, 4.53, 17.84], [-7.89, -4.54, 19.66], [-7.86, 4.56, 20.3], [-1.97, 9.87, 21.84], [-7.89, -4.58, 25.09], [-8.06, 4.59, 24.22], [-1.96, 5.66, 7.45], [-7.85, -2.27, 8.08], [-1.96, 3.4, 9.61], [-1.96, 5.66, 11.11], [-7.85, -2.26, 11.78], [-1.96, 5.66, 13.55], [-7.85, -2.27, 14.2], [-1.96, 3.4, 15.69], [-1.96, 5.66, 17.18], [-7.85, -2.27, 17.84], [-1.97, 5.68, 19.56], [-7.89, -2.26, 20.31], [-1.96, 3.77, 21.62], [-2.12, 5.4, 23.3], [-7.89, -2.2, 24.34], [-1.96, -1.14, 7.45], [-1.96, 7.92, 8.08], [-3.92, 6.8, 9.61], [-1.96, -1.13, 11.11], [-1.96, 7.93, 11.78], [-1.96, -1.13, 13.55], [-1.96, 7.93, 14.2], [-3.92, 6.8, 15.69], [-1.96, -1.13, 17.18], [-1.96, 7.93, 17.84], [-1.92, -1.1, 19.68], [-1.92, 7.91, 20.24], [-3.91, 6.67, 21.91], [-1.88, -1.14, 23.06], [-1.89, 7.77, 24.09], [-3.99, 3.43, 46.38], [-4.85, -1.02, 45.27], [-3.58, 1.44, 45.27], [-1.38, -0.33, 45.32], [-5.94, 4.09, 45.34], [-4.55, 6.39, 45.35], [-5.34, -3.8, 45.28], [-2.02, 9.03, 44.24], [-2.0, 1.1, 44.19], [-5.89, 5.69, 44.2], [-5.91, -2.23, 44.24], [-0.53, 0.39, 43.13], [-3.38, 0.25, 43.14], [-3.09, 7.87, 43.14], [-4.47, -3.01, 43.16], [-4.32, 5.34, 43.15], [-6.95, 4.45, 43.16], [-3.94, 3.4, 41.56], [-2.99, -1.7, 41.56], [-4.85, -1.03, 39.98], [-3.59, 1.44, 39.99], [-1.46, -0.41, 39.98], [-5.83, 4.07, 39.99], [-4.57, 6.53, 39.98], [-5.37, -3.8, 39.99], [-1.99, 9.06, 38.92], [-1.99, 1.13, 38.92], [-5.91, 5.66, 38.92], [-5.91, -2.26, 38.91], [-0.55, 0.38, 37.85], [-3.36, 0.26, 37.85], [-3.04, 7.86, 37.85], [-4.47, -3.02, 37.85], [-4.34, 5.35, 37.85], [-6.97, 4.46, 37.85], [-3.95, 3.4, 36.28], [-2.97, -1.7, 36.28], [-4.85, -1.03, 34.7], [-3.59, 1.44, 34.7], [-1.46, -0.4, 34.7], [-5.84, 4.06, 34.7], [-4.57, 6.53, 34.7], [-5.38, -3.8, 34.71], [-2.0, 9.06, 33.63], [-1.99, 1.14, 33.64], [-5.91, 5.66, 33.63], [-5.91, -2.27, 33.64], [-0.55, 0.38, 32.56], [-3.37, 0.27, 32.57], [-3.05, 7.86, 32.57], [-4.46, -3.01, 32.57], [-4.34, 5.34, 32.57], [-6.97, 4.46, 32.57], [-3.96, 3.37, 31.0], [-2.98, -1.68, 31.0], [-4.87, -1.02, 29.41], [-3.58, 1.42, 29.4], [-1.49, -0.44, 29.34], [-5.8, 4.07, 29.43], [-4.57, 6.57, 29.45], [-5.38, -3.79, 29.45], [-1.94, 9.07, 28.34], [-1.99, 1.14, 28.3], [-5.9, 5.66, 28.35], [-5.95, -2.29, 28.38], [-0.57, 0.37, 27.22], [-3.43, 0.34, 27.22], [-2.88, 7.82, 27.28], [-4.51, -3.01, 27.32], [-4.35, 5.48, 27.26], [-6.95, 4.51, 27.29], [-2.89, -1.74, 26.17], [-6.93, -5.07, 46.38], [-1.91, 7.48, 45.27], [-8.49, 3.14, 45.27], [-6.29, 1.37, 45.32], [-1.04, 2.39, 45.34], [-7.49, -2.11, 45.35], [-2.4, 4.69, 45.28], [-4.96, 0.54, 44.24], [-6.9, 2.79, 44.19], [-0.98, 3.99, 44.2], [-2.97, 6.27, 44.24], [-5.43, 2.09, 43.13], [-8.28, 1.95, 43.14], [-6.03, -0.63, 43.14], [-1.53, 5.49, 43.16], [-7.27, -3.16, 43.15], [-2.05, 2.75, 43.16], [-6.88, -5.09, 41.56], [-7.89, -0.01, 41.56], [-1.91, 7.46, 39.98], [-8.5, 3.14, 39.99], [-6.36, 1.29, 39.98], [-0.93, 2.36, 39.99], [-7.51, -1.96, 39.98], [-2.43, 4.7, 39.99], [-4.94, 0.57, 38.92], [-6.9, 2.83, 38.92], [-1.01, 3.96, 38.92], [-2.97, 6.23, 38.92], [-5.45, 2.08, 37.85], [-8.27, 1.96, 37.85], [-5.99, -0.64, 37.85], [-1.53, 5.48, 37.85], [-7.29, -3.14, 37.85], [-2.06, 2.76, 37.85], [-6.9, -5.1, 36.28], [-7.88, 0.0, 36.28], [-1.91, 7.46, 34.7], [-8.5, 3.14, 34.7], [-6.36, 1.3, 34.71], [-0.93, 2.37, 34.7], [-7.51, -1.96, 34.7], [-2.43, 4.69, 34.7], [-4.94, 0.57, 33.64], [-6.9, 2.83, 33.64], [-1.01, 3.97, 33.63], [-2.97, 6.23, 33.63], [-5.46, 2.08, 32.57], [-8.27, 1.96, 32.57], [-5.98, -0.64, 32.57], [-1.52, 5.49, 32.57], [-7.28, -3.14, 32.57], [-2.06, 2.76, 32.57], [-6.9, -5.1, 30.99], [-7.86, 0.02, 31.0], [-1.89, 7.46, 29.45], [-8.49, 3.16, 29.4], [-6.36, 1.33, 29.4], [-0.96, 2.35, 29.4], [-7.54, -1.97, 29.43], [-2.46, 4.65, 29.42], [-4.97, 0.58, 28.37], [-6.87, 2.89, 28.31], [-1.03, 3.95, 28.34], [-2.97, 6.22, 28.39], [-5.44, 2.08, 27.25], [-8.23, 1.98, 27.27], [-5.99, -0.67, 27.28], [-1.53, 5.46, 27.32], [-7.31, -3.17, 27.29], [-2.03, 2.73, 27.19], [-7.93, -0.03, 25.86]], "largest_force_eV_per_A": 0.02}, "notes_on_the_results": {"warnings": ["SrGeTeO₆'s bare levels, and so the dipole, are those of its partly filled plane, and may be far from a real surface's. So may the line-up, where the crystals hardly bond.", "The joined cell has rearranged, moving an atom of La in La₂O₃ by 1.8 Å, and another search could end elsewhere.", "The film is thin, and has vacuum above it, so one under an electrode could keep more polarisation. Where the cell is wide enough, it may have lost its field by splitting into columns that are polarised in opposite directions, in a pattern that depends on the cell and can differ between the joined cell and the film alone. The comparison with measurements had nearly rigid films, and doesn't test a freed one."]}, "run_times": ["structure search with the learned potential PET-MAD and D3 (249 atoms): 930 s on 16 vCPUs (AMD EPYC).", "r²SCAN+rVV10 potentials and edges of a bulk crystal in our DFT code, 2 runs (5 to 9 atoms): 5 to 6 s each on 16 vCPUs (AMD EPYC).", "HSE06 band edges of a bulk crystal in our DFT code, 2 runs (5 to 9 atoms): 7 to 10 s each on 16 vCPUs (AMD EPYC).", "r²SCAN+rVV10 relaxation of a slab in our DFT code, 4 runs (105 to 249 atoms): 71 to 3,901 s each on 16 vCPUs (AMD EPYC, Intel Xeon).", "r²SCAN+rVV10 single point of a slab in our DFT code (249 atoms): 356 s on 60 vCPUs (AMD EPYC).", "r²SCAN+rVV10 single point of a slab in our DFT code, 2 runs (105 to 144 atoms): 139 to 173 s each on 16 vCPUs (AMD EPYC).", "r²SCAN+rVV10 single point of a slab in our DFT code, 2 runs (249 atoms): 434 to 553 s each on 60 vCPUs (Intel Xeon).", "r²SCAN+rVV10 single point of a slab in our DFT code, 3 runs (105 to 144 atoms): 209 to 768 s each on 16 vCPUs (Intel Xeon).", "potentials and band edges of a bulk crystal in our DFT code, in r²SCAN+rVV10, 2 runs (5 to 9 atoms): 4 to 7 s each on 16 vCPUs (AMD EPYC, Intel Xeon).", "r²SCAN+rVV10 relaxation of a slab in our DFT code, by its own optimiser, 2 runs (144 to 249 atoms): 66 to 259 s each on 32 vCPUs (AMD EPYC, Intel Xeon).", "HSE06 band edges of La₂O₃, at listed points and over the zone, in our DFT code (5 atoms): 16 s on 16 vCPUs (Intel Xeon).", "HSE06 band edges of SrGeTeO₆, at listed points and over the zone, in our DFT code (9 atoms): 16 s on 16 vCPUs (AMD EPYC)."]}